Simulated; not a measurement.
{"series": "Thermal ALD on W(110) with CH3CH(CH3)OH", "what_changes": "the metal's precursor", "about": "These values are gathered from the members' own records, and the series may have further members that aren't given here. A pair of members is compared in the methods that have both. The methods disagree on it if two put it in opposite orders, each by more than any stated margin, and it's otherwise too close to tell if one is within that margin. Signs are counted likewise. A percentage is null where the mean size is within the margin. Agreement between methods doesn't show that they're right.", "quantities": [{"quantity": "the lowest temperature at which the film grows, limited or not, in K", "methods_and_checks": ["Our own mean-field simulations of thermal ALD on one face of the film, every 25 °C from 50 to 650 °C, with rate constants from plane-wave DFT: rev-vdW-DF2's structures and vibrations, and each functional's single points. Doses are 10 Pa of the precursor for 2 s and 100 Pa of each co-reactant for 10 s. optB88-vdW is close kin to rev-vdW-DF2, and RPBE has no dispersion, which can give a molecule a false barrier to landing. The model has only the film's own surface and buries free carbon only where a quantity says so, so it can miss the decomposition that ends a real window. It assumes that by-products never return, so that an uphill cycle can run, that a dose of Si or B limits itself, and that just one layer of a compound film can react in a cycle, and mixes freely. It also assumes that H and a co-reactant's own species don't crowd the precursor's, though in DFT's layers they do. Many windows rest on that, so a note gives rev-vdW-DF2's value with shared crowding where it differs. Each cycle has its own list of steps, whose choice can change a carbon-bearing precursor's growth hundreds of times, and decide whether there is any. A full layer can jam, since a step's products need their whole size in it, which can give a false lack of growth. Growth can be very sensitive to those sizes: making one residue 7% smaller cut one cycle's a hundredfold, and giving fragments that differ only in H their own sizes, in place of one, moved some onsets by over 200 K, in several functionals alike. Growth counts as the film's where it's near its composition, the precursor doesn't go on depositing with its residues, and no one foreign solid stays favoured, with over one atom a nm² of its foreign elements on the face, through all the doses (in unlimited growth, the precursor's) of the last cycle, or of most of the last ones where they swing. One usually is after some dose, so a real film may be impure. Growth doesn't count as self-limited where a longer dose of the precursor, or of a co-reactant with Al or Zn, was found to raise the deposit steeply, to several layers. All four functionals put every checked deposition from a halide, a carbonyl or RuO4 too far uphill, by about half of its enthalpy's mean size, so a lack of growth, or etching, may be false even where they agree. This model missed our pass mark against published processes (70% of each outcome right, and temperatures within 50 K, better than guessing their median and 75% in order). So did an earlier version, whose cases guided its changes. It ran at its own doses, on flat faces, and is fitted to no case, but wasn't built blind to any. Growth counted, self-limited or not, at any temperature that the paper tried, unless one foreign solid stayed favoured. The figures are rev-vdW-DF2's. Its new cases are too few for a pass. Of 6 processes that grew the metal, it grew it in 3, but all of those are just old cases with one more dose. In 6 that grew an oxide or a nitride, it grew no metal, but nothing else either. For 7 precursors, its temperatures of decomposition were a mean 219 K from the published ones (42% of the absolute temperature; +162 K with its sign), or 120 K (23%; +40 K) if their carbon can become graphite, against 85 K for guessing their median. Many of the published ones are only upper bounds, and one is disputed. On the old cases, which are no test of the changes, it grew the metal in 19 of the 24 that did (RPBE in 4, and rev-vdW-DF2 in 2 if every adsorbate crowds every other), and wrongly in 3 of the 11 that didn't. It was off by 78 K (16%; +58 K) in 18 lowest reported temperatures of growth, against 47 K for guessing, and by 267 K (50%; +255 K) in 8 of decomposition, or 126 K (24%; +37 K) with graphite, against 86 K. Temperatures outside 50 to 650 °C count as those ends, and without graphite 9 of the 15 precursors didn't decompose below 650 °C. Most of the processes that grew the metal burn the ligands of Ru, Rh or Ir, and none confirms the model's growth from a chloride, or of a silicide or an aluminide. The model also missed our pass mark on published processes for Co, Cu, Ni, Pt, W and four nitrides, with no silicide or aluminide among them. They were listed beforehand, but the model was then changed after runs on closely related cycles, and a few weren't calculated. In rev-vdW-DF2 it grew the metal in 13 of 15 that did (7 if every adsorbate crowds every other, and 4 in RPBE), though two of those were only a Cu precursor's own decomposition. The count stayed at 13 until more of nitrogen's steps were added, which made it 14, but that came after these results had been seen, so the gain is no test. It grew the metal in just 2 of 12 more that had been set aside as poorer tests. It grew a conducting nitride in 2 of 10 that did, and only from 450 °C. Of 28 that gave an oxide, another nitride or nothing, it wrongly grew the conductor in 11 (4 with that crowding), and nothing in 14. With O₂ or O₃ as the only co-reactant, all 12 processes of Co, Cu, Ni and W really gave oxides, but it gave the metal in 7. It was off by a mean 122 K (23% of the absolute temperature; +89 K with its sign) in 11 lowest reported temperatures of growth, most of all on the nitrides, against 79 K for guessing their median. In 11 temperatures of decomposition, many only bounds and none on Cu or Ni, it was off by 264 K (51%; +264 K), or 135 K (26%; +84 K) with graphite, against 66 K. Those figures count as 650 °C the 2 that didn't grow below that, and the 7 that didn't decompose (1 with graphite)."], "members": [{"member": "W((CH3)3CN)2(N(CH3)2)2", "note": "None up to 923 K in rev-vdW-DF2, r²SCAN+rVV10, optB88-vdW and RPBE. The precursor's carbon has no sink in the model's main runs, so any that stays shuts the face, and limits the growth by assumption. A lack of deposition by the precursor alone, or a window's upper end, is therefore no sign that it's stable. In the other limit, if its carbon can also become graphite with no barrier, which may be too easy, the precursor alone first goes on depositing at 450 °C in rev-vdW-DF2. Only bare C atoms and chains become graphite, so any other fragments can jam the face, and delay that by over 100 K."}, {"member": "W(C6H6)2", "note": "None up to 923 K in rev-vdW-DF2, r²SCAN+rVV10, optB88-vdW and RPBE. The precursor's carbon has no sink in the model's main runs, so any that stays shuts the face, and limits the growth by assumption. A lack of deposition by the precursor alone, or a window's upper end, is therefore no sign that it's stable. In the other limit, if its carbon can also become graphite with no barrier, which may be too easy, the precursor alone first goes on depositing at 200 °C in rev-vdW-DF2. Only bare C atoms and chains become graphite, so any other fragments can jam the face, and delay that by over 100 K. "}, {"member": "W(CH3)6", "note": "None up to 923 K in rev-vdW-DF2, r²SCAN+rVV10, optB88-vdW and RPBE. The precursor's carbon has no sink in the model's main runs, so any that stays shuts the face, and limits the growth by assumption. A lack of deposition by the precursor alone, or a window's upper end, is therefore no sign that it's stable. In the other limit, if its carbon can also become graphite with no barrier, which may be too easy, the precursor alone first goes on depositing at 100 °C in rev-vdW-DF2. Only bare C atoms and chains become graphite, so any other fragments can jam the face, and delay that by over 100 K."}, {"member": "W(CO)6", "note": "None up to 923 K in rev-vdW-DF2, r²SCAN+rVV10, optB88-vdW and RPBE. The precursor's carbon has no sink in the model's main runs, so any that stays shuts the face, and limits the growth by assumption. A lack of deposition by the precursor alone, or a window's upper end, is therefore no sign that it's stable. In the other limit, if its carbon can also become graphite with no barrier, which may be too easy, the precursor alone still stops up to 650 °C in rev-vdW-DF2. Other residues, or fragments that don't reach bare C, can still shut the face, so that is no sign of stability either."}, {"member": "WBr5", "note": "None up to 923 K in optB88-vdW and RPBE. WBr4 (which is assumed to be as volatile as WCl4) leaves as fast as its vapour pressure in the model allows at 150 °C in rev-vdW-DF2; 200 °C in optB88-vdW. That rate is an upper bound, and the pressure can be several powers of ten off, so any etching, onset or end of growth there is unsure. Up to 400 °C the film is etched as WBr4 (which is assumed to be as volatile as WCl4) in only some functionals (375 to 400 °C in RPBE), so that may be their error.", "rev-vdW-DF2": 723.0, "r²SCAN+rVV10": 798.0}, {"member": "WCl5", "note": "None up to 923 K in rev-vdW-DF2, r²SCAN+rVV10, optB88-vdW and RPBE. WCl4 leaves as fast as its vapour pressure in the model allows at 125 °C in rev-vdW-DF2; 75 °C in r²SCAN+rVV10; 150 °C in optB88-vdW. That rate is an upper bound, and the pressure can be several powers of ten off, so any etching, onset or end of growth there is unsure. Up to 400 °C the film is etched as WCl4 in only some functionals (375 to 400 °C in RPBE), so that may be their error."}, {"member": "WCl6", "note": "None up to 923 K in rev-vdW-DF2, r²SCAN+rVV10, optB88-vdW and RPBE. WCl5 leaves as fast as its vapour pressure in the model allows at 50 °C in optB88-vdW. That rate is an upper bound, and the pressure can be several powers of ten off, so any etching, onset or end of growth there is unsure. Up to 400 °C the film is etched as WCl4 in only some functionals (375 to 400 °C in RPBE), so that may be their error."}, {"member": "WF6", "note": "None up to 923 K in rev-vdW-DF2, r²SCAN+rVV10, optB88-vdW and RPBE. Up to 400 °C the film is etched as WF5 in only some functionals (350 to 400 °C in RPBE), so that may be their error."}, {"member": "WH2Cp2", "note": "None up to 923 K in rev-vdW-DF2, r²SCAN+rVV10, optB88-vdW and RPBE. As the precursor lands, a ligand already lets go of much of its hold on the metal, so its binding includes that, and its first barriers aren't those of the whole molecule. Whether a search finds such a form is partly chance, and can make similar precursors' binding differ by over 2 eV. The precursor's carbon has no sink in the model's main runs, so any that stays shuts the face, and limits the growth by assumption. A lack of deposition by the precursor alone, or a window's upper end, is therefore no sign that it's stable. In the other limit, if its carbon can also become graphite with no barrier, which may be too easy, the precursor alone first goes on depositing at 150 °C in rev-vdW-DF2. Only bare C atoms and chains become graphite, so any other fragments can jam the face, and delay that by over 100 K."}, {"member": "WO2Cl2", "note": "None up to 923 K in rev-vdW-DF2, r²SCAN+rVV10, optB88-vdW and RPBE. In rev-vdW-DF2 WO2Cl2's dose is over 10,000 times its vapour pressure at 50 °C, so it would probably just condense there. The model doesn't let it, so any growth there may be false. Near or below the simulated amounts of O*, DFT's layers rebuild the face or react, so their saturation is unsure, and a real face may go on reacting."}, {"member": "WOCl4", "note": "None up to 923 K in rev-vdW-DF2, r²SCAN+rVV10, optB88-vdW and RPBE. WCl4 leaves as fast as its vapour pressure in the model allows at 75 °C in r²SCAN+rVV10. That rate is an upper bound, and the pressure can be several powers of ten off, so any etching, onset or end of growth there is unsure. Up to 400 °C the film is etched as WOCl3 in only some functionals (400 °C in RPBE), so that may be their error."}, {"member": "WOF4", "note": "None up to 923 K in r²SCAN+rVV10 and RPBE. With shared crowding, none. At 650 °C rev-vdW-DF2 favours solid WC after CH3CH(CH3)OH, by 0.23 eV an atom. The model keeps such atoms on top, for another dose to remove, so a real film may be less pure, or that solid. WO2F2 leaves as fast as its vapour pressure in the model allows at 200 to 250 °C in r²SCAN+rVV10; 175 to 200 °C in optB88-vdW. That rate is an upper bound, and the pressure can be several powers of ten off, so any etching, onset or end of growth there is unsure. Up to 400 °C the film is etched as WO2F2 in only some functionals (400 °C in RPBE), so that may be their error. Near or below the simulated amounts of O*, DFT's layers rebuild the face or react, so their saturation is unsure, and a real face may go on reacting.", "rev-vdW-DF2": 923.0, "optB88-vdW": 898.0}]}, {"quantity": "the lowest temperature at which one dose of the precursor by itself leaves a C atom a nm² in broken ligands, in K", "methods_and_checks": ["Our own mean-field simulations of thermal ALD on one face of the film, every 25 °C from 50 to 650 °C, with rate constants from plane-wave DFT: rev-vdW-DF2's structures and vibrations, and each functional's single points. Doses are 10 Pa of the precursor for 2 s and 100 Pa of each co-reactant for 10 s. optB88-vdW is close kin to rev-vdW-DF2, and RPBE has no dispersion, which can give a molecule a false barrier to landing. The model has only the film's own surface and buries free carbon only where a quantity says so, so it can miss the decomposition that ends a real window. It assumes that by-products never return, so that an uphill cycle can run, that a dose of Si or B limits itself, and that just one layer of a compound film can react in a cycle, and mixes freely. It also assumes that H and a co-reactant's own species don't crowd the precursor's, though in DFT's layers they do. Many windows rest on that, so a note gives rev-vdW-DF2's value with shared crowding where it differs. Each cycle has its own list of steps, whose choice can change a carbon-bearing precursor's growth hundreds of times, and decide whether there is any. A full layer can jam, since a step's products need their whole size in it, which can give a false lack of growth. Growth can be very sensitive to those sizes: making one residue 7% smaller cut one cycle's a hundredfold, and giving fragments that differ only in H their own sizes, in place of one, moved some onsets by over 200 K, in several functionals alike. Growth counts as the film's where it's near its composition, the precursor doesn't go on depositing with its residues, and no one foreign solid stays favoured, with over one atom a nm² of its foreign elements on the face, through all the doses (in unlimited growth, the precursor's) of the last cycle, or of most of the last ones where they swing. One usually is after some dose, so a real film may be impure. Growth doesn't count as self-limited where a longer dose of the precursor, or of a co-reactant with Al or Zn, was found to raise the deposit steeply, to several layers. All four functionals put every checked deposition from a halide, a carbonyl or RuO4 too far uphill, by about half of its enthalpy's mean size, so a lack of growth, or etching, may be false even where they agree. This model missed our pass mark against published processes (70% of each outcome right, and temperatures within 50 K, better than guessing their median and 75% in order). So did an earlier version, whose cases guided its changes. It ran at its own doses, on flat faces, and is fitted to no case, but wasn't built blind to any. Growth counted, self-limited or not, at any temperature that the paper tried, unless one foreign solid stayed favoured. The figures are rev-vdW-DF2's. Its new cases are too few for a pass. Of 6 processes that grew the metal, it grew it in 3, but all of those are just old cases with one more dose. In 6 that grew an oxide or a nitride, it grew no metal, but nothing else either. For 7 precursors, its temperatures of decomposition were a mean 219 K from the published ones (42% of the absolute temperature; +162 K with its sign), or 120 K (23%; +40 K) if their carbon can become graphite, against 85 K for guessing their median. Many of the published ones are only upper bounds, and one is disputed. On the old cases, which are no test of the changes, it grew the metal in 19 of the 24 that did (RPBE in 4, and rev-vdW-DF2 in 2 if every adsorbate crowds every other), and wrongly in 3 of the 11 that didn't. It was off by 78 K (16%; +58 K) in 18 lowest reported temperatures of growth, against 47 K for guessing, and by 267 K (50%; +255 K) in 8 of decomposition, or 126 K (24%; +37 K) with graphite, against 86 K. Temperatures outside 50 to 650 °C count as those ends, and without graphite 9 of the 15 precursors didn't decompose below 650 °C. Most of the processes that grew the metal burn the ligands of Ru, Rh or Ir, and none confirms the model's growth from a chloride, or of a silicide or an aluminide. The model also missed our pass mark on published processes for Co, Cu, Ni, Pt, W and four nitrides, with no silicide or aluminide among them. They were listed beforehand, but the model was then changed after runs on closely related cycles, and a few weren't calculated. In rev-vdW-DF2 it grew the metal in 13 of 15 that did (7 if every adsorbate crowds every other, and 4 in RPBE), though two of those were only a Cu precursor's own decomposition. The count stayed at 13 until more of nitrogen's steps were added, which made it 14, but that came after these results had been seen, so the gain is no test. It grew the metal in just 2 of 12 more that had been set aside as poorer tests. It grew a conducting nitride in 2 of 10 that did, and only from 450 °C. Of 28 that gave an oxide, another nitride or nothing, it wrongly grew the conductor in 11 (4 with that crowding), and nothing in 14. With O₂ or O₃ as the only co-reactant, all 12 processes of Co, Cu, Ni and W really gave oxides, but it gave the metal in 7. It was off by a mean 122 K (23% of the absolute temperature; +89 K with its sign) in 11 lowest reported temperatures of growth, most of all on the nitrides, against 79 K for guessing their median. In 11 temperatures of decomposition, many only bounds and none on Cu or Ni, it was off by 264 K (51%; +264 K), or 135 K (26%; +84 K) with graphite, against 66 K. Those figures count as 650 °C the 2 that didn't grow below that, and the 7 that didn't decompose (1 with graphite)."], "members": [{"member": "W((CH3)3CN)2(N(CH3)2)2", "note": "Perhaps lower in rev-vdW-DF2, r²SCAN+rVV10, optB88-vdW and RPBE. The precursor's carbon has no sink in the model's main runs, so any that stays shuts the face, and limits the growth by assumption. A lack of deposition by the precursor alone, or a window's upper end, is therefore no sign that it's stable. In the other limit, if its carbon can also become graphite with no barrier, which may be too easy, the precursor alone first goes on depositing at 450 °C in rev-vdW-DF2. Only bare C atoms and chains become graphite, so any other fragments can jam the face, and delay that by over 100 K.", "rev-vdW-DF2": 323.0, "r²SCAN+rVV10": 323.0, "optB88-vdW": 323.0, "RPBE": 323.0}, {"member": "W(C6H6)2", "note": "None up to 923 K in RPBE. Perhaps lower in rev-vdW-DF2, r²SCAN+rVV10 and optB88-vdW. The precursor's carbon has no sink in the model's main runs, so any that stays shuts the face, and limits the growth by assumption. A lack of deposition by the precursor alone, or a window's upper end, is therefore no sign that it's stable. In the other limit, if its carbon can also become graphite with no barrier, which may be too easy, the precursor alone first goes on depositing at 200 °C in rev-vdW-DF2. Only bare C atoms and chains become graphite, so any other fragments can jam the face, and delay that by over 100 K.", "rev-vdW-DF2": 323.0, "r²SCAN+rVV10": 323.0, "optB88-vdW": 323.0}, {"member": "W(CH3)6", "note": "None up to 923 K in RPBE. Perhaps lower in rev-vdW-DF2, r²SCAN+rVV10 and optB88-vdW. The precursor's carbon has no sink in the model's main runs, so any that stays shuts the face, and limits the growth by assumption. A lack of deposition by the precursor alone, or a window's upper end, is therefore no sign that it's stable. In the other limit, if its carbon can also become graphite with no barrier, which may be too easy, the precursor alone first goes on depositing at 100 °C in rev-vdW-DF2. Only bare C atoms and chains become graphite, so any other fragments can jam the face, and delay that by over 100 K.", "rev-vdW-DF2": 323.0, "r²SCAN+rVV10": 323.0, "optB88-vdW": 323.0}, {"member": "W(CO)6", "note": "None up to 923 K in RPBE. Perhaps lower in r²SCAN+rVV10 and optB88-vdW. The precursor's carbon has no sink in the model's main runs, so any that stays shuts the face, and limits the growth by assumption. A lack of deposition by the precursor alone, or a window's upper end, is therefore no sign that it's stable. In the other limit, if its carbon can also become graphite with no barrier, which may be too easy, the precursor alone still stops up to 650 °C in rev-vdW-DF2. Other residues, or fragments that don't reach bare C, can still shut the face, so that is no sign of stability either.", "rev-vdW-DF2": 548.0, "r²SCAN+rVV10": 323.0, "optB88-vdW": 323.0}, {"member": "WH2Cp2", "note": "Perhaps lower in rev-vdW-DF2, r²SCAN+rVV10, optB88-vdW and RPBE. As the precursor lands, a ligand already lets go of much of its hold on the metal, so its binding includes that, and its first barriers aren't those of the whole molecule. Whether a search finds such a form is partly chance, and can make similar precursors' binding differ by over 2 eV. The precursor's carbon has no sink in the model's main runs, so any that stays shuts the face, and limits the growth by assumption. A lack of deposition by the precursor alone, or a window's upper end, is therefore no sign that it's stable. In the other limit, if its carbon can also become graphite with no barrier, which may be too easy, the precursor alone first goes on depositing at 150 °C in rev-vdW-DF2. Only bare C atoms and chains become graphite, so any other fragments can jam the face, and delay that by over 100 K.", "rev-vdW-DF2": 323.0, "r²SCAN+rVV10": 323.0, "optB88-vdW": 323.0, "RPBE": 323.0}], "agreement": {"margin": 25.0, "all methods but RPBE": {"on_each_member's_sign": {"agree": 5, "disagree": 0}, "on_each_pair's_order": {"agree": 0, "disagree": 0, "too_close_to_tell": 10}}, "all methods": {"on_each_member's_sign": {"agree": 5, "disagree": 0}, "on_each_pair's_order": {"agree": 0, "disagree": 0, "too_close_to_tell": 10}}, "r²SCAN+rVV10 against rev-vdW-DF2": {"on_each_member's_sign": {"agree": 5, "disagree": 0}, "on_each_pair's_order": {"agree": 0, "disagree": 0, "too_close_to_tell": 10}, "mean_difference": -45.0, "mean_absolute_difference_as_percent_of_the_mean_size": 12.2, "mean_absolute_difference_in_changes_between_members_as_percent_of_their_mean_size": 100.0}, "optB88-vdW against rev-vdW-DF2": {"on_each_member's_sign": {"agree": 5, "disagree": 0}, "on_each_pair's_order": {"agree": 0, "disagree": 0, "too_close_to_tell": 10}, "mean_difference": -45.0, "mean_absolute_difference_as_percent_of_the_mean_size": 12.2, "mean_absolute_difference_in_changes_between_members_as_percent_of_their_mean_size": 100.0}, "RPBE against rev-vdW-DF2": {"on_each_member's_sign": {"agree": 2, "disagree": 0}, "on_each_pair's_order": {"agree": 0, "disagree": 0, "too_close_to_tell": 1}, "mean_difference": 0.0, "mean_absolute_difference_as_percent_of_the_mean_size": 0.0, "mean_absolute_difference_in_changes_between_members_as_percent_of_their_mean_size": null}}}, {"quantity": "the lowest temperature at which the precursor by itself goes on depositing if its carbon can also become graphite with no barrier, in K", "methods_and_checks": ["Our own mean-field simulations of thermal ALD on one face of the film, every 25 °C from 50 to 650 °C, with rate constants from plane-wave DFT: rev-vdW-DF2's structures and vibrations, and each functional's single points. Doses are 10 Pa of the precursor for 2 s and 100 Pa of each co-reactant for 10 s. optB88-vdW is close kin to rev-vdW-DF2, and RPBE has no dispersion, which can give a molecule a false barrier to landing. The model has only the film's own surface and buries free carbon only where a quantity says so, so it can miss the decomposition that ends a real window. It assumes that by-products never return, so that an uphill cycle can run, that a dose of Si or B limits itself, and that just one layer of a compound film can react in a cycle, and mixes freely. It also assumes that H and a co-reactant's own species don't crowd the precursor's, though in DFT's layers they do. Many windows rest on that, so a note gives rev-vdW-DF2's value with shared crowding where it differs. Each cycle has its own list of steps, whose choice can change a carbon-bearing precursor's growth hundreds of times, and decide whether there is any. A full layer can jam, since a step's products need their whole size in it, which can give a false lack of growth. Growth can be very sensitive to those sizes: making one residue 7% smaller cut one cycle's a hundredfold, and giving fragments that differ only in H their own sizes, in place of one, moved some onsets by over 200 K, in several functionals alike. Growth counts as the film's where it's near its composition, the precursor doesn't go on depositing with its residues, and no one foreign solid stays favoured, with over one atom a nm² of its foreign elements on the face, through all the doses (in unlimited growth, the precursor's) of the last cycle, or of most of the last ones where they swing. One usually is after some dose, so a real film may be impure. Growth doesn't count as self-limited where a longer dose of the precursor, or of a co-reactant with Al or Zn, was found to raise the deposit steeply, to several layers. All four functionals put every checked deposition from a halide, a carbonyl or RuO4 too far uphill, by about half of its enthalpy's mean size, so a lack of growth, or etching, may be false even where they agree. This model missed our pass mark against published processes (70% of each outcome right, and temperatures within 50 K, better than guessing their median and 75% in order). So did an earlier version, whose cases guided its changes. It ran at its own doses, on flat faces, and is fitted to no case, but wasn't built blind to any. Growth counted, self-limited or not, at any temperature that the paper tried, unless one foreign solid stayed favoured. The figures are rev-vdW-DF2's. Its new cases are too few for a pass. Of 6 processes that grew the metal, it grew it in 3, but all of those are just old cases with one more dose. In 6 that grew an oxide or a nitride, it grew no metal, but nothing else either. For 7 precursors, its temperatures of decomposition were a mean 219 K from the published ones (42% of the absolute temperature; +162 K with its sign), or 120 K (23%; +40 K) if their carbon can become graphite, against 85 K for guessing their median. Many of the published ones are only upper bounds, and one is disputed. On the old cases, which are no test of the changes, it grew the metal in 19 of the 24 that did (RPBE in 4, and rev-vdW-DF2 in 2 if every adsorbate crowds every other), and wrongly in 3 of the 11 that didn't. It was off by 78 K (16%; +58 K) in 18 lowest reported temperatures of growth, against 47 K for guessing, and by 267 K (50%; +255 K) in 8 of decomposition, or 126 K (24%; +37 K) with graphite, against 86 K. Temperatures outside 50 to 650 °C count as those ends, and without graphite 9 of the 15 precursors didn't decompose below 650 °C. Most of the processes that grew the metal burn the ligands of Ru, Rh or Ir, and none confirms the model's growth from a chloride, or of a silicide or an aluminide. The model also missed our pass mark on published processes for Co, Cu, Ni, Pt, W and four nitrides, with no silicide or aluminide among them. They were listed beforehand, but the model was then changed after runs on closely related cycles, and a few weren't calculated. In rev-vdW-DF2 it grew the metal in 13 of 15 that did (7 if every adsorbate crowds every other, and 4 in RPBE), though two of those were only a Cu precursor's own decomposition. The count stayed at 13 until more of nitrogen's steps were added, which made it 14, but that came after these results had been seen, so the gain is no test. It grew the metal in just 2 of 12 more that had been set aside as poorer tests. It grew a conducting nitride in 2 of 10 that did, and only from 450 °C. Of 28 that gave an oxide, another nitride or nothing, it wrongly grew the conductor in 11 (4 with that crowding), and nothing in 14. With O₂ or O₃ as the only co-reactant, all 12 processes of Co, Cu, Ni and W really gave oxides, but it gave the metal in 7. It was off by a mean 122 K (23% of the absolute temperature; +89 K with its sign) in 11 lowest reported temperatures of growth, most of all on the nitrides, against 79 K for guessing their median. In 11 temperatures of decomposition, many only bounds and none on Cu or Ni, it was off by 264 K (51%; +264 K), or 135 K (26%; +84 K) with graphite, against 66 K. Those figures count as 650 °C the 2 that didn't grow below that, and the 7 that didn't decompose (1 with graphite)."], "members": [{"member": "W((CH3)3CN)2(N(CH3)2)2", "note": "No temperature can be given in RPBE. The precursor's carbon has no sink in the model's main runs, so any that stays shuts the face, and limits the growth by assumption. A lack of deposition by the precursor alone, or a window's upper end, is therefore no sign that it's stable. In the other limit, if its carbon can also become graphite with no barrier, which may be too easy, the precursor alone first goes on depositing at 450 °C in rev-vdW-DF2. Only bare C atoms and chains become graphite, so any other fragments can jam the face, and delay that by over 100 K.", "rev-vdW-DF2": 723.0, "r²SCAN+rVV10": 798.0, "optB88-vdW": 723.0}, {"member": "W(C6H6)2", "note": "No temperature can be given in RPBE. The precursor's carbon has no sink in the model's main runs, so any that stays shuts the face, and limits the growth by assumption. A lack of deposition by the precursor alone, or a window's upper end, is therefore no sign that it's stable. In the other limit, if its carbon can also become graphite with no barrier, which may be too easy, the precursor alone first goes on depositing at 200 °C in rev-vdW-DF2. Only bare C atoms and chains become graphite, so any other fragments can jam the face, and delay that by over 100 K.", "rev-vdW-DF2": 473.0, "r²SCAN+rVV10": 498.0, "optB88-vdW": 423.0}, {"member": "W(CH3)6", "note": "No temperature can be given in RPBE. With shared crowding, 423 K. The precursor's carbon has no sink in the model's main runs, so any that stays shuts the face, and limits the growth by assumption. A lack of deposition by the precursor alone, or a window's upper end, is therefore no sign that it's stable. In the other limit, if its carbon can also become graphite with no barrier, which may be too easy, the precursor alone first goes on depositing at 100 °C in rev-vdW-DF2. Only bare C atoms and chains become graphite, so any other fragments can jam the face, and delay that by over 100 K.", "rev-vdW-DF2": 373.0, "r²SCAN+rVV10": 398.0, "optB88-vdW": 373.0}, {"member": "W(CO)6", "note": "No temperature can be given in rev-vdW-DF2, r²SCAN+rVV10, optB88-vdW and RPBE. The precursor's carbon has no sink in the model's main runs, so any that stays shuts the face, and limits the growth by assumption. A lack of deposition by the precursor alone, or a window's upper end, is therefore no sign that it's stable. In the other limit, if its carbon can also become graphite with no barrier, which may be too easy, the precursor alone still stops up to 650 °C in rev-vdW-DF2. Other residues, or fragments that don't reach bare C, can still shut the face, so that is no sign of stability either."}, {"member": "WH2Cp2", "note": "With shared crowding, 448 K. As the precursor lands, a ligand already lets go of much of its hold on the metal, so its binding includes that, and its first barriers aren't those of the whole molecule. Whether a search finds such a form is partly chance, and can make similar precursors' binding differ by over 2 eV. The precursor's carbon has no sink in the model's main runs, so any that stays shuts the face, and limits the growth by assumption. A lack of deposition by the precursor alone, or a window's upper end, is therefore no sign that it's stable. In the other limit, if its carbon can also become graphite with no barrier, which may be too easy, the precursor alone first goes on depositing at 150 °C in rev-vdW-DF2. Only bare C atoms and chains become graphite, so any other fragments can jam the face, and delay that by over 100 K.", "rev-vdW-DF2": 423.0, "r²SCAN+rVV10": 448.0, "optB88-vdW": 423.0, "RPBE": 373.0}], "agreement": {"margin": 25.0, "all methods but RPBE": {"on_each_member's_sign": {"agree": 4, "disagree": 0}, "on_each_pair's_order": {"agree": 5, "disagree": 0, "too_close_to_tell": 1}}, "all methods": {"on_each_member's_sign": {"agree": 4, "disagree": 0}, "on_each_pair's_order": {"agree": 5, "disagree": 0, "too_close_to_tell": 1}}, "r²SCAN+rVV10 against rev-vdW-DF2": {"on_each_member's_sign": {"agree": 4, "disagree": 0}, "on_each_pair's_order": {"agree": 6, "disagree": 0}, "mean_difference": 37.5, "mean_absolute_difference_as_percent_of_the_mean_size": 7.5, "mean_absolute_difference_in_changes_between_members_as_percent_of_their_mean_size": 13.6}, "optB88-vdW against rev-vdW-DF2": {"on_each_member's_sign": {"agree": 4, "disagree": 0}, "on_each_pair's_order": {"agree": 5, "disagree": 0, "too_close_to_tell": 1}, "mean_difference": -12.5, "mean_absolute_difference_as_percent_of_the_mean_size": 2.5, "mean_absolute_difference_in_changes_between_members_as_percent_of_their_mean_size": 13.6}}}, {"quantity": "the width of the film's window of self-limited growth up to 400 °C, in K (25 for each temperature in it)", "methods_and_checks": ["Our own mean-field simulations of thermal ALD on one face of the film, every 25 °C from 50 to 650 °C, with rate constants from plane-wave DFT: rev-vdW-DF2's structures and vibrations, and each functional's single points. Doses are 10 Pa of the precursor for 2 s and 100 Pa of each co-reactant for 10 s. optB88-vdW is close kin to rev-vdW-DF2, and RPBE has no dispersion, which can give a molecule a false barrier to landing. The model has only the film's own surface and buries free carbon only where a quantity says so, so it can miss the decomposition that ends a real window. It assumes that by-products never return, so that an uphill cycle can run, that a dose of Si or B limits itself, and that just one layer of a compound film can react in a cycle, and mixes freely. It also assumes that H and a co-reactant's own species don't crowd the precursor's, though in DFT's layers they do. Many windows rest on that, so a note gives rev-vdW-DF2's value with shared crowding where it differs. Each cycle has its own list of steps, whose choice can change a carbon-bearing precursor's growth hundreds of times, and decide whether there is any. A full layer can jam, since a step's products need their whole size in it, which can give a false lack of growth. Growth can be very sensitive to those sizes: making one residue 7% smaller cut one cycle's a hundredfold, and giving fragments that differ only in H their own sizes, in place of one, moved some onsets by over 200 K, in several functionals alike. Growth counts as the film's where it's near its composition, the precursor doesn't go on depositing with its residues, and no one foreign solid stays favoured, with over one atom a nm² of its foreign elements on the face, through all the doses (in unlimited growth, the precursor's) of the last cycle, or of most of the last ones where they swing. One usually is after some dose, so a real film may be impure. Growth doesn't count as self-limited where a longer dose of the precursor, or of a co-reactant with Al or Zn, was found to raise the deposit steeply, to several layers. All four functionals put every checked deposition from a halide, a carbonyl or RuO4 too far uphill, by about half of its enthalpy's mean size, so a lack of growth, or etching, may be false even where they agree. This model missed our pass mark against published processes (70% of each outcome right, and temperatures within 50 K, better than guessing their median and 75% in order). So did an earlier version, whose cases guided its changes. It ran at its own doses, on flat faces, and is fitted to no case, but wasn't built blind to any. Growth counted, self-limited or not, at any temperature that the paper tried, unless one foreign solid stayed favoured. The figures are rev-vdW-DF2's. Its new cases are too few for a pass. Of 6 processes that grew the metal, it grew it in 3, but all of those are just old cases with one more dose. In 6 that grew an oxide or a nitride, it grew no metal, but nothing else either. For 7 precursors, its temperatures of decomposition were a mean 219 K from the published ones (42% of the absolute temperature; +162 K with its sign), or 120 K (23%; +40 K) if their carbon can become graphite, against 85 K for guessing their median. Many of the published ones are only upper bounds, and one is disputed. On the old cases, which are no test of the changes, it grew the metal in 19 of the 24 that did (RPBE in 4, and rev-vdW-DF2 in 2 if every adsorbate crowds every other), and wrongly in 3 of the 11 that didn't. It was off by 78 K (16%; +58 K) in 18 lowest reported temperatures of growth, against 47 K for guessing, and by 267 K (50%; +255 K) in 8 of decomposition, or 126 K (24%; +37 K) with graphite, against 86 K. Temperatures outside 50 to 650 °C count as those ends, and without graphite 9 of the 15 precursors didn't decompose below 650 °C. Most of the processes that grew the metal burn the ligands of Ru, Rh or Ir, and none confirms the model's growth from a chloride, or of a silicide or an aluminide. The model also missed our pass mark on published processes for Co, Cu, Ni, Pt, W and four nitrides, with no silicide or aluminide among them. They were listed beforehand, but the model was then changed after runs on closely related cycles, and a few weren't calculated. In rev-vdW-DF2 it grew the metal in 13 of 15 that did (7 if every adsorbate crowds every other, and 4 in RPBE), though two of those were only a Cu precursor's own decomposition. The count stayed at 13 until more of nitrogen's steps were added, which made it 14, but that came after these results had been seen, so the gain is no test. It grew the metal in just 2 of 12 more that had been set aside as poorer tests. It grew a conducting nitride in 2 of 10 that did, and only from 450 °C. Of 28 that gave an oxide, another nitride or nothing, it wrongly grew the conductor in 11 (4 with that crowding), and nothing in 14. With O₂ or O₃ as the only co-reactant, all 12 processes of Co, Cu, Ni and W really gave oxides, but it gave the metal in 7. It was off by a mean 122 K (23% of the absolute temperature; +89 K with its sign) in 11 lowest reported temperatures of growth, most of all on the nitrides, against 79 K for guessing their median. In 11 temperatures of decomposition, many only bounds and none on Cu or Ni, it was off by 264 K (51%; +264 K), or 135 K (26%; +84 K) with graphite, against 66 K. Those figures count as 650 °C the 2 that didn't grow below that, and the 7 that didn't decompose (1 with graphite)."], "members": [{"member": "W((CH3)3CN)2(N(CH3)2)2", "note": "The precursor's carbon has no sink in the model's main runs, so any that stays shuts the face, and limits the growth by assumption. A lack of deposition by the precursor alone, or a window's upper end, is therefore no sign that it's stable. In the other limit, if its carbon can also become graphite with no barrier, which may be too easy, the precursor alone first goes on depositing at 450 °C in rev-vdW-DF2. Only bare C atoms and chains become graphite, so any other fragments can jam the face, and delay that by over 100 K.", "rev-vdW-DF2": 0.0, "r²SCAN+rVV10": 0.0, "optB88-vdW": 0.0, "RPBE": 0.0}, {"member": "W(C6H6)2", "note": "The precursor's carbon has no sink in the model's main runs, so any that stays shuts the face, and limits the growth by assumption. A lack of deposition by the precursor alone, or a window's upper end, is therefore no sign that it's stable. In the other limit, if its carbon can also become graphite with no barrier, which may be too easy, the precursor alone first goes on depositing at 200 °C in rev-vdW-DF2. Only bare C atoms and chains become graphite, so any other fragments can jam the face, and delay that by over 100 K. ", "rev-vdW-DF2": 0.0, "r²SCAN+rVV10": 0.0, "optB88-vdW": 0.0, "RPBE": 0.0}, {"member": "W(CH3)6", "note": "The precursor's carbon has no sink in the model's main runs, so any that stays shuts the face, and limits the growth by assumption. A lack of deposition by the precursor alone, or a window's upper end, is therefore no sign that it's stable. In the other limit, if its carbon can also become graphite with no barrier, which may be too easy, the precursor alone first goes on depositing at 100 °C in rev-vdW-DF2. Only bare C atoms and chains become graphite, so any other fragments can jam the face, and delay that by over 100 K.", "rev-vdW-DF2": 0.0, "r²SCAN+rVV10": 0.0, "optB88-vdW": 0.0, "RPBE": 0.0}, {"member": "W(CO)6", "note": "The precursor's carbon has no sink in the model's main runs, so any that stays shuts the face, and limits the growth by assumption. A lack of deposition by the precursor alone, or a window's upper end, is therefore no sign that it's stable. In the other limit, if its carbon can also become graphite with no barrier, which may be too easy, the precursor alone still stops up to 650 °C in rev-vdW-DF2. Other residues, or fragments that don't reach bare C, can still shut the face, so that is no sign of stability either.", "rev-vdW-DF2": 0.0, "r²SCAN+rVV10": 0.0, "optB88-vdW": 0.0, "RPBE": 0.0}, {"member": "WBr5", "note": "WBr4 (which is assumed to be as volatile as WCl4) leaves as fast as its vapour pressure in the model allows at 150 °C in rev-vdW-DF2; 200 °C in optB88-vdW. That rate is an upper bound, and the pressure can be several powers of ten off, so any etching, onset or end of growth there is unsure. Up to 400 °C the film is etched as WBr4 (which is assumed to be as volatile as WCl4) in only some functionals (375 to 400 °C in RPBE), so that may be their error.", "rev-vdW-DF2": 0.0, "r²SCAN+rVV10": 0.0, "optB88-vdW": 0.0, "RPBE": 0.0}, {"member": "WCl5", "note": "WCl4 leaves as fast as its vapour pressure in the model allows at 125 °C in rev-vdW-DF2; 75 °C in r²SCAN+rVV10; 150 °C in optB88-vdW. That rate is an upper bound, and the pressure can be several powers of ten off, so any etching, onset or end of growth there is unsure. Up to 400 °C the film is etched as WCl4 in only some functionals (375 to 400 °C in RPBE), so that may be their error.", "rev-vdW-DF2": 0.0, "r²SCAN+rVV10": 0.0, "optB88-vdW": 0.0, "RPBE": 0.0}, {"member": "WCl6", "note": "WCl5 leaves as fast as its vapour pressure in the model allows at 50 °C in optB88-vdW. That rate is an upper bound, and the pressure can be several powers of ten off, so any etching, onset or end of growth there is unsure. Up to 400 °C the film is etched as WCl4 in only some functionals (375 to 400 °C in RPBE), so that may be their error.", "rev-vdW-DF2": 0.0, "r²SCAN+rVV10": 0.0, "optB88-vdW": 0.0, "RPBE": 0.0}, {"member": "WF6", "note": "Up to 400 °C the film is etched as WF5 in only some functionals (350 to 400 °C in RPBE), so that may be their error.", "rev-vdW-DF2": 0.0, "r²SCAN+rVV10": 0.0, "optB88-vdW": 0.0, "RPBE": 0.0}, {"member": "WH2Cp2", "note": "As the precursor lands, a ligand already lets go of much of its hold on the metal, so its binding includes that, and its first barriers aren't those of the whole molecule. Whether a search finds such a form is partly chance, and can make similar precursors' binding differ by over 2 eV. The precursor's carbon has no sink in the model's main runs, so any that stays shuts the face, and limits the growth by assumption. A lack of deposition by the precursor alone, or a window's upper end, is therefore no sign that it's stable. In the other limit, if its carbon can also become graphite with no barrier, which may be too easy, the precursor alone first goes on depositing at 150 °C in rev-vdW-DF2. Only bare C atoms and chains become graphite, so any other fragments can jam the face, and delay that by over 100 K.", "rev-vdW-DF2": 0.0, "r²SCAN+rVV10": 0.0, "optB88-vdW": 0.0, "RPBE": 0.0}, {"member": "WO2Cl2", "note": "In rev-vdW-DF2 WO2Cl2's dose is over 10,000 times its vapour pressure at 50 °C, so it would probably just condense there. The model doesn't let it, so any growth there may be false. Near or below the simulated amounts of O*, DFT's layers rebuild the face or react, so their saturation is unsure, and a real face may go on reacting.", "rev-vdW-DF2": 0.0, "r²SCAN+rVV10": 0.0, "optB88-vdW": 0.0, "RPBE": 0.0}, {"member": "WOCl4", "note": "WCl4 leaves as fast as its vapour pressure in the model allows at 75 °C in r²SCAN+rVV10. That rate is an upper bound, and the pressure can be several powers of ten off, so any etching, onset or end of growth there is unsure. Up to 400 °C the film is etched as WOCl3 in only some functionals (400 °C in RPBE), so that may be their error.", "rev-vdW-DF2": 0.0, "r²SCAN+rVV10": 0.0, "optB88-vdW": 0.0, "RPBE": 0.0}, {"member": "WOF4", "note": "WO2F2 leaves as fast as its vapour pressure in the model allows at 200 to 250 °C in r²SCAN+rVV10; 175 to 200 °C in optB88-vdW. That rate is an upper bound, and the pressure can be several powers of ten off, so any etching, onset or end of growth there is unsure. Up to 400 °C the film is etched as WO2F2 in only some functionals (400 °C in RPBE), so that may be their error. Near or below the simulated amounts of O*, DFT's layers rebuild the face or react, so their saturation is unsure, and a real face may go on reacting.", "rev-vdW-DF2": 0.0, "r²SCAN+rVV10": 0.0, "optB88-vdW": 0.0, "RPBE": 0.0}], "agreement": {"margin": 25.0, "all methods but RPBE": {"on_each_member's_sign": {"agree": 0, "disagree": 0, "too_close_to_tell": 12}, "on_each_pair's_order": {"agree": 0, "disagree": 0, "too_close_to_tell": 66}}, "all methods": {"on_each_member's_sign": {"agree": 0, "disagree": 0, "too_close_to_tell": 12}, "on_each_pair's_order": {"agree": 0, "disagree": 0, "too_close_to_tell": 66}}, "r²SCAN+rVV10 against rev-vdW-DF2": {"on_each_member's_sign": {"agree": 0, "disagree": 0, "too_close_to_tell": 12}, "on_each_pair's_order": {"agree": 0, "disagree": 0, "too_close_to_tell": 66}, "mean_difference": 0.0, "mean_absolute_difference_as_percent_of_the_mean_size": null, "mean_absolute_difference_in_changes_between_members_as_percent_of_their_mean_size": null}, "optB88-vdW against rev-vdW-DF2": {"on_each_member's_sign": {"agree": 0, "disagree": 0, "too_close_to_tell": 12}, "on_each_pair's_order": {"agree": 0, "disagree": 0, "too_close_to_tell": 66}, "mean_difference": 0.0, "mean_absolute_difference_as_percent_of_the_mean_size": null, "mean_absolute_difference_in_changes_between_members_as_percent_of_their_mean_size": null}, "RPBE against rev-vdW-DF2": {"on_each_member's_sign": {"agree": 0, "disagree": 0, "too_close_to_tell": 12}, "on_each_pair's_order": {"agree": 0, "disagree": 0, "too_close_to_tell": 66}, "mean_difference": 0.0, "mean_absolute_difference_as_percent_of_the_mean_size": null, "mean_absolute_difference_in_changes_between_members_as_percent_of_their_mean_size": null}}}]}